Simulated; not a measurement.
{"film": "amorphous Sn–Zn oxide (Sn:Zn = 1:2)", "defect": "one H in an oxygen vacancy", "series": "Single H atoms in oxygen vacancies in amorphous Sn–Zn oxide (Sn:Zn = 1:2), from site to site", "method": "Plane-wave PAW DFT in our DFT code, at the one k-point (¼, ¼, ¼) and at the film's own fixed lattice. r²SCAN found the structures, with the middle of a smooth cutoff at 330 eV in the searches and then at 540 eV. HSE06, DD-PBE0 and HISS are single points at those structures, at 510 eV. DD-PBE0 has 1/ε∞ = 0.269 of exact exchange, by the film's calculated ε∞, and HISS is a double range-separated hybrid. An even number of electrons was relaxed without spin, and then tested for a lower magnetic state in r²SCAN, but in the hybrids only at saddles with a narrow gap. \"HSE06, relaxed\" is no single point, but has each structure converged again in HSE06. At each charge DFT relaxed starting structures about the site, and for a full shell that stayed there a learned potential proposed more. The lowest form at the site was taken, which needn't be the lowest in the cell. Where hops were searched, it then settled, step by step, into any lower minimum that it reaches with its electrons kept, either over less than 0.2 eV or, if that minimum is no hop away, by a way no higher than its lowest hop. Values are for the settled form unless they say otherwise. Only forms with the H on metal were searched, and a hydroxyl beside trapped electrons may lie lower, as one did by 1.1 eV in r²SCAN in a cell of amorphous SnO₂. Further electrons count as the defect's if a metal within 4.2 Å of the H has a good share of them, so their trap may be a new bond beside it. Some starts at −1 moved metals, an O or the H by 1 to 3 Å to make room for one, and how fast such a form arises is unknown. The learned potential followed up only the first round of those starts, and only where that gave a new or lower form. A hop moves an O or H by over 1.5 Å to another site, or changes what an H is bonded to. It keeps any trapped electrons at every minimum and saddle on its way, and in r²SCAN has a barrier back of at least 0.15 eV. Its barrier is r²SCAN's highest saddle over the start, with no zero-point energy or correction for images. Where it has several, those within 0.1 eV of that one were tested too, and some lower ones, as where its prefactor is large. Its rate adds the waiting time over any of them that lengthens the wait by a quarter or more in some method. An untested one may still be the slowest. A rate is along that one way, and counts no time in any minimum but the start. A hop's end may fall further. A single hop may be undone, so these aren't the activation energies of diffusion. Climbing-image nudged elastic bands (NEBs) ran towards the likeliest neighbouring minima. A saddle was sought at each hump, and any that converged was relaxed down both sides, until saddles, or NEBs with no hump, joined the two ends, or a few rounds had run. The lowest hops found are given, with each sort of end in turn. Rates are from harmonic transition-state theory with quantum modes and no thermal expansion, times Skodje and Truhlar's tunnelling factor for a parabolic barrier. A prefactor is one saddle's rate divided by exp(−barrier/kT), so it includes the zero-point energy, which the barrier leaves out. Every method's rate has r²SCAN's prefactor, in which any other mode within 15 cm⁻¹ of zero counts as 15. The modes are the whole cell's, at the lower cutoff. Structures and charges are r²SCAN's. A metal counts as bonded to O and to H within 2.6 and 2.35 Å for Sn and 2.5 and 2.25 Å for Zn. A bond to O is broken or made if it passes that by 0.15 Å on both sides. Coordinates are in Å from the O, the vacant site, the H or the middle of two H.", "film's_making": "The film is modelled by 6 cubic and periodic cells of 154 atoms, with no surface and no hydrogen of their own. They're fully oxidised (Sn at +4, Zn at +2), so no cation dopes them, and they have no carriers. A learned potential cooled each from a melt, at 30 K/ps from 1,900 to 700 K, at no pressure. Its cations began mixed at random, and cells so small can't show whether they would separate. 1 more of this film's cells was dropped for beginning to crystallise. r²SCAN relaxed the cells to zero pressure, though a cube keeps a shear stress, mostly of 1 to 2 GPa, and aged them: it put a vacancy (neutral, and +2) or a proton at each O, or a hydride beside each metal atom, relaxed, undid that and relaxed again, and kept forms that were over 0.04 eV lower with no O–O or metal–metal bond. A wider search can still find lower ones. A sputtered or ALD film isn't made so, and its structure may differ.", "known_errors": "A random sample of defects was repeated, across some tens of amorphous oxides of In or Sn with various other cations. At the same structures, 55 r²SCAN barriers differed in VASP by 0.04 eV (root mean square; 5% of their mean). Against the RPA at the same structures, 227 barriers differed by 14% of their mean in r²SCAN, 8% in HSE06, 7% in DD-PBE0 and 18% in HISS (root mean squares). On average r²SCAN's were 7% lower, and HISS's 7% higher. The following tests are of the same methods in amorphous In–Ga–Zn oxides, and not in this film. At 34 sites r²SCAN's search was repeated with twice the effort and another seed. Of their 50 lowest barriers, 37 stayed within 0.05 eV. The rest moved by a median of 24%, and three several-fold, mostly as the defect began in another form. At the full cutoff and with opposite finite differences, 12 hops' r²SCAN prefactors moved by 0.08 of a decade (root mean square; 20%), but the harmonic approximation itself wasn't tested. Converged again in cells eight times as large, in r²SCAN at the lower cutoff, 61 barriers moved by 0.10 eV (root mean square; 12% of their mean), and most where the defect rearranges the film widely. Nine more had saddles whose filled level lay over r²SCAN's conduction edge or within 0.3 eV of it, and at least four of those ionised. Even with their electrons kept at the defect, the nine fell by 25% on average (17% in HSE06 at those structures), and two by over 75%.", "lab_check": "Nothing that this method gives for defects in this film has been checked against measurements. Against six measured amorphous oxides with Sn or Mg, HSE06's gaps were on average 31% too narrow, and HISS's and DD-PBE0's 12 and 15% off (root mean squares). What follows is of the same method in oxides of In, Ga and Zn alone. We found no measured barrier or rate that is known to be this defect's, so these values are unchecked. Models of films' anneals and transistors' drift that were built on like calculations have missed their tests against measurements.", "cell": {"atoms": "Sn22 Zn44 O88", "side_Å": 12.43, "film's_density_g/cm³": 5.98}, "site": "cell 3, site 112 (SnZn2), an O that was chosen at random, apart from its cell's others", "charges": [{"charge": "+1", "start": {"vacant_O_site_in_the_perfect_film": {"its_metals_(and_how_many_O_each_has)": "Zn at 1.87 Å (4 O), Zn at 1.93 Å (4 O), Sn at 1.98 Å (6 O)", "Bader_charge_e": -1.29, "electron's_potential_energy_over_the_mean_at_O_eV": -0.03}, "hydrogen_is": "H on metal", "hydrogen": [{"nearest_O_Å": 2.638, "its_metals": "Zn at 1.74 Å (3 O), Sn at 1.87 Å (5 O)", "Bader_charge_e": -0.4}]}, "search": "48 relaxations at neighbouring places, 36 NEBs and 47 saddles", "hops": [{"hop": "from H on metal to a hydroxyl", "saddles_on_the_way": 1, "H_moves_Å": [1.68], "film's_change": {"furthest_move": "Zn by 0.47 Å", "bonds_broken": "1 Zn–O"}, "saddle": {"its_unstable_mode_moves_most": "H", "hydrogen": [{"nearest_O_Å": 1.562, "its_metals": "Sn at 1.91 Å (5 O)", "Bader_charge_e": -0.01}], "atoms_within_3.5_Å_of_the_moving_H_xyz": "H 0.00 0.00 0.00; O -0.28 -0.76 1.33; Sn 0.91 -0.31 -1.65; Zn -0.16 -2.52 0.47; O 1.27 -2.13 -0.76; Zn -2.06 -0.60 1.90; Zn -0.45 2.42 -1.53; Zn 1.36 -0.84 2.47; O -1.00 2.35 1.71; O -3.07 0.34 0.40; O -1.72 -2.54 -0.81; O 2.77 0.74 -1.45; O -0.53 -0.57 -3.17; Zn 2.98 1.38 0.40; O 2.92 -0.19 1.55; O 0.76 1.67 -2.87; O 1.85 2.48 1.54", "imaginary_wavenumber_cm⁻¹": 1014}, "end": {"hydrogen_is": "a hydroxyl", "hydrogen": [{"nearest_O_Å": 0.976, "next_O_Å": 2.67, "between_those_O_Å": 3.2, "nearest_O's_metals": "Zn at 1.92 Å (4 O), Zn at 2.05 Å (4 O), Zn at 2.14 Å (4 O)", "Bader_charge_e": 0.57}], "trapped_electrons": {"of_the_highest_filled_level": "Sn with 5 O has 20% (and gains 0.87 e), Zn with 3 O has 14% (and gains 0.27 e)", "closest_of_those_metals": "Sn–Zn at 2.65 Å, against 3.06 in the perfect film"}}, "end_over_the_start_eV": {"r²SCAN": -0.6, "HSE06": -0.7, "DD-PBE0": -0.69, "HISS": -0.61, "HSE06, relaxed": -0.69}, "barrier_eV": {"r²SCAN": 0.66, "HSE06": 0.69, "DD-PBE0": 0.71, "HISS": 0.85, "HSE06, relaxed": 0.68}, "barrier's_range_across_methods": {"eV": 0.19, "percent_of_their_mean": 27}, "zero-point_change_eV": -0.07, "rates": {"100 °C": {"prefactor_THz": 84.0, "log10_of_the_rate_per_second": {"r²SCAN": 5.0, "HSE06": 4.6, "DD-PBE0": 4.3, "HISS": 2.4, "HSE06, relaxed": 4.7}, "range_in_decades": 2.6, "H's_rate_over_D's": 2.7}, "250 °C": {"prefactor_THz": 38.0, "log10_of_the_rate_per_second": {"r²SCAN": 7.2, "HSE06": 6.9, "DD-PBE0": 6.7, "HISS": 5.4, "HSE06, relaxed": 7.0}, "range_in_decades": 1.8, "H's_rate_over_D's": 1.9}, "400 °C": {"prefactor_THz": 27.0, "log10_of_the_rate_per_second": {"r²SCAN": 8.5, "HSE06": 8.3, "DD-PBE0": 8.1, "HISS": 7.1, "HSE06, relaxed": 8.3}, "range_in_decades": 1.4, "H's_rate_over_D's": 1.7}}}, {"hop": "from H on metal to a hydroxyl", "saddles_on_the_way": 4, "H_moves_Å": [3.33], "film's_change": {"furthest_move": "Zn by 2.27 Å", "move_over_0.5_Å": "3 Zn", "bonds_broken": "6 Zn–O", "bonds_made": "6 Zn–O"}, "saddle": {"its_unstable_mode_moves_most": "H", "hydrogen": [{"nearest_O_Å": 1.534, "its_metals": "Zn at 1.72 Å (3 O), Sn at 2.05 Å (5 O)", "Bader_charge_e": -0.1}], "atoms_within_3.5_Å_of_the_moving_H_xyz": "H 0.00 0.00 0.00; O -0.90 0.82 -0.93; Zn -0.17 -0.40 1.66; Sn 1.62 -1.12 -0.55; O 1.57 0.78 -1.69; Zn 0.40 2.28 -0.91; O 0.23 -1.47 -2.06; Zn -2.57 0.56 -0.11; O -2.18 -0.40 1.57; Sn -0.17 0.41 -2.86; O -0.28 1.33 2.85; O -2.42 -1.46 -1.63; O 0.38 3.29 0.65; O 0.20 -1.80 2.92; O 1.94 -2.79 0.58; O -1.08 -3.25 0.41; O 3.47 -0.14 -0.20", "imaginary_wavenumber_cm⁻¹": 988}, "end": {"hydrogen_is": "a hydroxyl", "hydrogen": [{"nearest_O_Å": 0.981, "next_O_Å": 1.8, "between_those_O_Å": 2.76, "nearest_O's_metals": "Sn at 2.09 Å (6 O), Sn at 2.12 Å (6 O)", "Bader_charge_e": 0.62}], "trapped_electrons": {"of_the_highest_filled_level": "Zn with 3 O has 17% (and gains 0.36 e), Sn with 5 O has 17% (and gains 0.75 e)", "closest_of_those_metals": "Zn–Sn at 2.67 Å, against 3.49 in the perfect film"}}, "end_over_the_start_eV": {"r²SCAN": -0.3, "HSE06": -0.28, "DD-PBE0": -0.25, "HISS": -0.05, "HSE06, relaxed": -0.28}, "barrier_eV": {"r²SCAN": 1.12, "HSE06": 1.3, "DD-PBE0": 1.35, "HISS": 1.68, "HSE06, relaxed": 1.28}, "barrier's_range_across_methods": {"eV": 0.56, "percent_of_their_mean": 42}, "zero-point_change_eV": -0.14, "rates": {"100 °C": {"prefactor_THz": 1600.0, "log10_of_the_rate_per_second": {"r²SCAN": 0.1, "HSE06": -2.3, "DD-PBE0": -3.0, "HISS": -7.4, "HSE06, relaxed": -2.1}, "range_in_decades": 7.5, "H's_rate_over_D's": 2.4}, "250 °C": {"prefactor_THz": 600.0, "log10_of_the_rate_per_second": {"r²SCAN": 4.0, "HSE06": 2.3, "DD-PBE0": 1.8, "HISS": -1.4, "HSE06, relaxed": 2.4}, "range_in_decades": 5.4, "H's_rate_over_D's": 1.8}, "400 °C": {"prefactor_THz": 400.0, "log10_of_the_rate_per_second": {"r²SCAN": 6.2, "HSE06": 4.9, "DD-PBE0": 4.5, "HISS": 2.0, "HSE06, relaxed": 5.0}, "range_in_decades": 4.2, "H's_rate_over_D's": 1.6}}}, {"hop": "H moves among the metals", "saddles_on_the_way": 1, "H_moves_Å": [4.25], "film's_change": {"furthest_move": "Zn by 1.07 Å", "move_over_0.5_Å": "1 Zn", "bonds_made": "1 Zn–O"}, "saddle": {"its_unstable_mode_moves_most": "H", "hydrogen": [{"nearest_O_Å": 2.218, "its_metals": "Zn at 1.57 Å (2 O), Zn at 1.70 Å (3 O)", "Bader_charge_e": -0.39}], "atoms_within_3.5_Å_of_the_moving_H_xyz": "H 0.00 0.00 0.00; Zn -1.55 -0.15 0.20; Zn 0.82 1.45 0.33; O 2.22 0.07 -0.07; O 0.21 -1.87 -1.27; O -1.56 1.17 1.61; O 0.92 2.31 -1.39; Sn 2.12 -1.31 -1.58; Zn 0.08 1.20 -2.77; O -2.72 -1.19 -0.84; O 0.89 1.97 2.22; Sn -0.40 0.50 3.07; O -1.55 0.06 -2.81; O 2.10 -2.62 0.28; O 1.09 -0.80 3.20; O 1.87 0.18 -2.93; Sn -1.56 -2.01 -2.39", "imaginary_wavenumber_cm⁻¹": 295}, "end": {"hydrogen_is": "H on metal", "hydrogen": [{"nearest_O_Å": 2.311, "its_metals": "Zn at 1.62 Å (3 O), Zn at 1.78 Å (5 O), Zn at 1.94 Å (4 O)", "Bader_charge_e": -0.45}]}, "end_over_the_start_eV": {"r²SCAN": 2.0, "HSE06": 2.08, "DD-PBE0": 2.1, "HISS": 2.23, "HSE06, relaxed": 2.07}, "barrier_eV": {"r²SCAN": 2.71, "HSE06": 2.79, "DD-PBE0": 2.8, "HISS": 2.91, "HSE06, relaxed": 2.78}, "barrier's_range_across_methods": {"eV": 0.2, "percent_of_their_mean": 7}, "zero-point_change_eV": 0.0, "rates": {"100 °C": {"prefactor_THz": 10.0, "log10_of_the_rate_per_second": {"r²SCAN": -23.5, "HSE06": -24.6, "DD-PBE0": -24.8, "HISS": -26.2, "HSE06, relaxed": -24.5}, "range_in_decades": 2.7, "H's_rate_over_D's": 1.1}, "250 °C": {"prefactor_THz": 13.0, "log10_of_the_rate_per_second": {"r²SCAN": -13.0, "HSE06": -13.7, "DD-PBE0": -13.9, "HISS": -14.9, "HSE06, relaxed": -13.6}, "range_in_decades": 1.9, "H's_rate_over_D's": 1.2}, "400 °C": {"prefactor_THz": 14.0, "log10_of_the_rate_per_second": {"r²SCAN": -7.1, "HSE06": -7.7, "DD-PBE0": -7.8, "HISS": -8.6, "HSE06, relaxed": -7.6}, "range_in_decades": 1.5, "H's_rate_over_D's": 1.2}}}]}], "note_on_the_runs": "A run of rough relaxations has up to four, with the time of all and the steps of the longest.", "run_times": ["rough r²SCAN relaxations of a search, in our DFT code, 16 runs (154 atoms): 407 to 1,005 s each on 4 vCPUs (AMD EPYC, Intel Xeon).", "rough r²SCAN bands, with their saddles and descents, in our DFT code, 36 runs (154 atoms): 634 to 4,042 s each on 4 vCPUs (AMD EPYC, Intel Xeon).", "r²SCAN saddle search and single point, in our DFT code, 3 runs (154 atoms): 206 to 381 s each on 8 vCPUs (AMD EPYC, Intel Xeon).", "single points in HSE06, DD-PBE0, HISS, with the search for lower states, in our DFT code, 6 runs (154 atoms): 37 to 58 s each on one H100.", "HSE06 saddle search and single point, in our DFT code, 3 runs (154 atoms): 31 to 36 s each on one H100.", "r²SCAN relaxation and single point, in our DFT code, 3 runs (154 atoms): 250 to 306 s each on 8 vCPUs (AMD EPYC, Intel Xeon).", "HSE06 relaxation and single point, in our DFT code, 3 runs (154 atoms): 21 to 34 s each on one H100.", "the whole cell's rough r²SCAN force constants, by finite differences, in our DFT code, 4 runs (154 atoms): 152 to 180 s each on one H100."]}